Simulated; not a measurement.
{"material": "Fm-3m NbN(100) on P6₃/mmc SrAgP(10-14)", "family": "metals on semiconductors and insulators", "design": {"substrate": "SrAgP", "film": "NbN", "fit": 1}, "method": "One abrupt interface between two stoichiometric slabs in vacuum, at 0 K, with the film strained to the substrate. Indices are on the axes of each space group's standard setting. Each crystal was relaxed beforehand in r²SCAN+rVV10 in VASP. The learned potential PET-MAD ranked its faces and endings, and with D3 chose the arrangement, and but for magnetic metals and some other magnets set the film's thinning and inner displacements and each slab's far face, which DFT holds as they are. r²SCAN+rVV10 in our DFT code (PAW, 480 eV, dipole correction) relaxed up to 6 Å on each side of the interface, and the same atoms of each slab alone, for up to three pairs of endings. The values are those of the pair with the highest work of separation less the cost of its two cuts, which is the potential's less what the bare slabs gain in DFT. Band edges are those of the unstrained bulk crystals in HSE06, plus any spin–orbit shift from r²SCAN in VASP, lined up by the atoms' potentials in each slab's middle, and followed to the interface along any field there.", "check_against_measurements": {"summary": "The barriers were compared with published measurements on 249 pairs, whatever face was measured and with a pair's two barriers related by its measured gap, and were 0.45 eV off for electrons and 0.53 for holes (root mean square), with the largest misses on wide gaps. Their differences between two substrates under one metal beat predicting none, though for electrons only narrowly without the gaps of over 5 eV, but those between two metals on one substrate didn't: they were 0.44 eV off against 0.38, though 70% of those measured at 0.2 eV or more had the right sign. The works were compared with those of 62 pairs, mostly from liquid drops on ceramics or glass and then raised by 28% (the median by which the solid metals' calculated surface energies exceed their liquids' measured surface tensions), and were 0.76 J/m² too high on average, most of all on nitrides, SiC and diamond, and their differences were worse than predicting none (1.04 against 0.54 J/m²). The dipole is unchecked. Where two metals' barriers were calculated to differ by 0.65 eV or more, the measured difference was typically a third of that, so a ranking of metals is the calculation's, and may not hold in real contacts. The 25 electron barriers that were calculated at 0.6 eV or less, with 1.5 eV or more for holes, were 0.5 eV too low on average. About a fifth of the library was added after this comparison: most of its magnets, ordered alloys and semimetals, every crystal of over 24 atoms, and those with Pr, Nd or a noble gas. Eleven electron barriers with those metals, seven of them Cr's, were then 0.77 eV off, or 0.43 without Cr on BN, which was 2.2 eV too low. Three more were stopped unfinished.", "properties": {"electron barrier": {"bar": "missed, with an error in a change of substrate of 0.63 eV, against a bar of 0.40 and 1.31 for predicting no change", "least_change_taken_as_resolved": "0.65 eV"}, "hole barrier": {"bar": "missed, with an error in a change of substrate of 0.80 eV, against a bar of 0.40 and 1.71 for predicting no change", "least_change_taken_as_resolved": "0.8 eV"}}, "failed": {"a barrier's change between two metals on one substrate": "an error of 0.44 eV, against a bar of 0.40 and 0.38 for predicting no change", "work of separation": "an error in a change of 1.04 J/m², against a bar of 0.45 and 0.54 for predicting no change"}}, "known_limit": "Against measurements of liquid metals on crystals with a gap, this method's works of separation did worse than predicting no change. They are those of ideal, clean faces, and can be many times the measured ones, above all on diamond, SiC and nitrides.", "warnings": ["Nothing tests how far the two crystals would react in time, or whether this interface could be grown. Other faces, endings or oxygen contents can give very different values."], "caution": "Some of these results are doubtful; see the notes after them.", "substrate": {"formula": "SrAgP", "space_group": "P6_3/mmc", "lattice_lengths_A": [4.394, 4.394, 8.251], "face": "(10-14)", "cells_in_the_ending": 1, "outer_planes_before_relaxing": "Ag, P at 0.6 Å, Sr₂ at 1.2 Å, AgP at 1.8 Å", "on_the_relaxed_bare_face": "each element's outermost atom lies at a depth of 0.0 Å for Ag, 0.8 Å for P and 1.4 Å for Sr", "hse06_gap_eV": 0.94, "r2scan_rvv10_gap_without_spin_orbit_coupling_eV": 0.6, "spin_orbit_coupling_included": true, "bare_ionisation_energy_eV": 3.08, "bare_electron_affinity_eV": 2.14}, "film": {"formula": "NbN", "space_group": "Fm-3m", "lattice_lengths_A": [4.404, 4.404, 4.404], "face": "(100)", "cells_in_the_ending": 1, "outer_planes_before_relaxing": "NbN, NbN at 2.2 Å", "on_the_relaxed_bare_face": "each element's outermost atom lies at a depth of 0.0 Å for N and 0.4 Å for Nb", "note": "The lattice lengths are the unstrained crystal's, and the bare levels the strained film's.", "bare_work_function_eV": 3.21}, "fit": "8 cells of NbN(100) on 1 of SrAgP(10-14), with [001] along [1-210], in 76.1 Å² and 174 atoms; the film is strained by −0.2% and −1.7% in the plane and +0.6% along its normal", "values": {"electron_barrier_eV": 0.88, "hole_barrier_eV": 0.06, "work_of_separation_J_per_m2": 0.94, "shortest_distance_across_A": 2.27, "interface_dipole_eV": 0.19}, "standard_errors": {"electron_barrier_eV": 0.2, "hole_barrier_eV": 0.2, "interface_dipole_eV": 0.2}, "definitions": {"electron_barrier_eV": "The substrate's conduction edge less the Fermi level.", "hole_barrier_eV": "The Fermi level less the substrate's valence edge.", "work_of_separation_J_per_m2": "The energy to part the interface into two relaxed slabs, with the film still strained.", "shortest_distance_across_A": "The shortest distance between an atom of the substrate and one of the film.", "interface_dipole_eV": "How far joining raises the film's levels against the substrate's, from where a common vacuum level puts them.", "standard_errors": "Rough allowances for tied endings, a field in a slab, charge in r²SCAN's bands or a semimetal's gap on the k-mesh. They aren't statistical, and leave out the method's own error."}, "search": ["the learned potential PET-MAD, with D3's dispersion, relaxed 32 placings, and has a work of separation of 0.88 J/m² for this one", "SrAgP ends, before relaxing and in one cell of its face, in Ag, P at 0.6 Å, Sr₂ at 1.2 Å, AgP at 1.8 Å", "NbN ends, before relaxing and in one cell of its face, in NbN, NbN at 2.2 Å"], "other_endings": [], "bonding": "shortest distance across 2.27 Å (N–Ag, the film's atom first); contacts within 1.17 times their covalent radii and 0.7 Å of both atoms' shortest: N–Ag 1.3 per nm² at 2.27 Å, N–Sr 2.6 per nm² at 2.56–2.69 Å, Nb–P 2.6 per nm² at 2.78–3.04 Å, Nb–Ag 1.3 per nm² at 3.43 Å", "structure": {"cell_A": [[4.394, 0.0, 0.0], [0.0, 17.314, 0.0], [0.0, 0.0, 50.4]], "symbols": "Ag P Sr Sr Ag P Ag P Sr Sr Ag P Ag P Sr Sr Ag P Ag P Sr Sr Ag P Ag P Sr Sr Ag P Ag P Sr Sr Ag P Ag P Sr Sr Ag P Ag P Sr Sr Ag P Ag P Sr Sr Ag P Ag P Sr Sr Ag P Ag P Sr Sr Ag P Ag P Sr Sr Ag P Ag P Sr Sr P Ag Nb N Nb N Nb N Nb N Nb N Nb N Nb N Nb N Nb N Nb N Nb N Nb N Nb N Nb N Nb N Nb N Nb N Nb N Nb N Nb N Nb N Nb N Nb N Nb N Nb N Nb N Nb N Nb N Nb N Nb N Nb N Nb N Nb N Nb N Nb N Nb N Nb N Nb N Nb N Nb N Nb N Nb N Nb N Nb N Nb N Nb N Nb N Nb N", "substrate_atoms": 78, "positions_from_the_learned_potential_A": [[2.2, 5.8, 6.76], [0.0, 6.06, 7.61], [4.39, 11.58, 8.22], [4.39, 3.1, 8.17], [0.0, 8.44, 8.34], [0.0, 17.19, 8.81], [2.2, 1.01, 9.1], [2.2, 9.71, 9.09], [2.2, 15.29, 9.74], [2.2, 6.47, 9.8], [2.2, 11.95, 10.39], [2.2, 3.28, 10.44], [0.0, 4.43, 11.04], [4.39, 13.06, 10.97], [4.39, 1.19, 11.6], [4.39, 9.77, 11.58], [0.0, 15.3, 12.17], [0.0, 6.64, 12.26], [2.2, 7.73, 12.81], [2.2, 16.39, 12.81], [2.2, 4.52, 13.41], [2.2, 13.18, 13.41], [2.2, 1.31, 14.02], [2.2, 9.96, 14.02], [0.0, 11.08, 14.62], [0.0, 2.42, 14.62], [4.39, 7.86, 15.23], [4.39, 16.52, 15.23], [4.39, 4.65, 15.83], [4.39, 13.31, 15.83], [2.2, 14.42, 16.43], [2.2, 5.77, 16.43], [2.2, 11.21, 17.04], [2.2, 2.55, 17.04], [2.2, 8.0, 17.64], [2.2, 16.65, 17.64], [0.0, 0.45, 18.25], [0.0, 9.11, 18.25], [4.39, 14.56, 18.85], [4.39, 5.9, 18.85], [4.39, 11.34, 19.46], [4.39, 2.69, 19.46], [2.2, 3.8, 20.06], [2.2, 12.46, 20.06], [2.2, 0.59, 20.67], [2.2, 9.24, 20.67], [2.2, 14.69, 21.27], [2.2, 6.03, 21.27], [0.0, 7.15, 21.88], [0.0, 15.8, 21.88], [4.39, 3.93, 22.48], [4.39, 12.59, 22.48], [4.39, 0.72, 23.08], [4.39, 9.38, 23.08], [2.2, 10.49, 23.69], [2.2, 1.83, 23.69], [2.2, 7.28, 24.29], [2.2, 15.93, 24.29], [2.2, 4.06, 24.9], [2.2, 12.72, 24.9], [0.0, 13.81, 25.55], [4.39, 5.2, 25.38], [4.39, 10.62, 26.14], [0.0, 2.0, 26.13], [4.39, 7.38, 26.72], [0.0, 15.98, 26.83], [2.2, 17.15, 27.32], [2.2, 8.63, 27.17], [2.19, 13.87, 28.08], [2.2, 5.24, 27.71], [2.19, 10.84, 28.62], [2.2, 2.16, 28.44], [0.0, 3.33, 29.39], [4.38, 11.85, 29.39], [0.0, 0.25, 29.56], [4.39, 8.8, 29.51], [0.01, 5.82, 29.72], [2.2, 6.65, 30.38], [2.21, 15.4, 43.36], [0.01, 15.4, 43.64], [0.01, 15.4, 41.43], [2.2, 15.4, 41.23], [2.2, 15.4, 39.06], [0.0, 15.4, 39.06], [0.11, 15.27, 36.96], [2.3, 15.26, 36.76], [2.28, 15.27, 34.5], [0.09, 15.28, 34.71], [4.37, 15.3, 32.56], [2.18, 15.31, 32.22], [2.21, 2.42, 43.36], [0.01, 2.42, 43.64], [0.01, 2.42, 41.43], [2.2, 2.42, 41.23], [2.2, 2.42, 39.06], [0.0, 2.42, 39.06], [0.11, 2.26, 36.97], [2.3, 2.28, 36.79], [2.26, 2.26, 34.54], [0.06, 2.34, 34.73], [4.38, 2.29, 32.59], [2.17, 2.27, 32.29], [0.01, 0.25, 43.36], [2.21, 0.25, 43.64], [2.2, 0.25, 41.43], [0.0, 0.25, 41.23], [0.0, 0.25, 39.06], [2.2, 0.25, 39.06], [2.05, 0.1, 36.96], [4.25, 0.11, 36.74], [4.29, 0.14, 34.47], [2.08, 0.11, 34.72], [2.17, 0.14, 32.57], [4.36, 0.15, 32.17], [2.21, 6.75, 43.36], [0.01, 6.75, 43.64], [0.01, 6.75, 41.43], [2.2, 6.74, 41.23], [2.2, 6.74, 39.06], [0.0, 6.74, 39.06], [0.16, 6.62, 36.88], [2.39, 6.62, 36.93], [2.06, 6.61, 34.78], [4.26, 6.72, 34.66], [0.03, 6.57, 32.45], [2.19, 6.59, 32.64], [0.01, 4.58, 43.36], [2.21, 4.58, 43.64], [2.2, 4.58, 41.43], [0.0, 4.58, 41.23], [0.0, 4.58, 39.06], [2.2, 4.58, 39.06], [2.04, 4.46, 36.92], [4.23, 4.43, 36.87], [0.1, 4.57, 34.66], [2.31, 4.43, 34.72], [2.13, 4.35, 32.63], [4.35, 4.42, 32.5], [2.21, 11.07, 43.36], [0.01, 11.07, 43.64], [0.01, 11.07, 41.43], [2.2, 11.07, 41.23], [2.2, 11.07, 39.06], [0.0, 11.07, 39.06], [0.12, 10.95, 36.94], [2.3, 10.94, 36.74], [2.29, 10.95, 34.44], [0.09, 10.98, 34.65], [4.35, 11.07, 32.34], [2.16, 11.02, 32.23], [0.01, 8.91, 43.36], [2.21, 8.91, 43.64], [2.2, 8.91, 41.43], [0.0, 8.91, 41.23], [0.0, 8.91, 39.06], [2.2, 8.91, 39.06], [2.07, 8.79, 36.93], [4.27, 8.8, 36.75], [4.31, 8.85, 34.4], [2.1, 8.78, 34.67], [2.18, 8.88, 32.51], [4.37, 8.82, 32.19], [0.01, 13.24, 43.36], [2.21, 13.24, 43.64], [2.2, 13.24, 41.43], [0.0, 13.24, 41.23], [0.0, 13.24, 39.06], [2.2, 13.24, 39.06], [2.05, 13.1, 36.95], [4.25, 13.11, 36.77], [4.28, 13.12, 34.49], [2.07, 13.1, 34.68], [2.19, 13.16, 32.52], [4.39, 13.19, 32.32]], "relaxed_positions_A": [[2.2, 5.8, 6.76], [0.0, 6.06, 7.61], [4.39, 11.58, 8.22], [4.39, 3.1, 8.17], [0.0, 8.44, 8.34], [0.0, 17.19, 8.81], [2.2, 1.01, 9.1], [2.2, 9.71, 9.09], [2.2, 15.29, 9.74], [2.2, 6.47, 9.8], [2.2, 11.95, 10.39], [2.2, 3.28, 10.44], [0.0, 4.43, 11.04], [4.39, 13.06, 10.97], [4.39, 1.19, 11.6], [4.39, 9.77, 11.58], [0.0, 15.3, 12.17], [0.0, 6.64, 12.26], [2.2, 7.73, 12.81], [2.2, 16.39, 12.81], [2.2, 4.52, 13.41], [2.2, 13.18, 13.41], [2.2, 1.31, 14.02], [2.2, 9.96, 14.02], [0.0, 11.08, 14.62], [0.0, 2.42, 14.62], [4.39, 7.86, 15.23], [4.39, 16.52, 15.23], [4.39, 4.65, 15.83], [4.39, 13.31, 15.83], [2.2, 14.42, 16.43], [2.2, 5.77, 16.43], [2.2, 11.21, 17.04], [2.2, 2.55, 17.04], [2.2, 8.0, 17.64], [2.2, 16.65, 17.64], [0.0, 0.45, 18.25], [0.0, 9.11, 18.25], [4.39, 14.56, 18.85], [4.39, 5.9, 18.85], [4.39, 11.34, 19.46], [4.39, 2.69, 19.46], [2.2, 3.8, 20.06], [2.2, 12.46, 20.06], [2.2, 0.59, 20.67], [2.2, 9.24, 20.67], [2.2, 14.69, 21.27], [2.2, 6.03, 21.27], [0.0, 7.15, 21.88], [0.0, 15.8, 21.88], [4.39, 3.93, 22.48], [4.39, 12.59, 22.48], [4.39, 0.72, 23.08], [4.39, 9.38, 23.08], [2.2, 10.49, 23.69], [2.2, 1.83, 23.69], [2.2, 7.28, 24.29], [2.2, 15.93, 24.29], [2.2, 4.06, 24.9], [2.2, 12.72, 24.9], [-0.0, 13.81, 25.56], [4.39, 5.18, 25.43], [4.39, 10.61, 26.13], [-0.0, 2.0, 26.14], [4.39, 7.38, 26.71], [-0.0, 15.99, 26.86], [2.2, 17.13, 27.34], [2.2, 8.62, 27.2], [2.19, 13.83, 28.08], [2.2, 5.23, 27.74], [2.19, 10.82, 28.67], [2.2, 2.11, 28.53], [0.01, 3.31, 29.37], [4.38, 11.87, 29.41], [-0.0, 0.2, 29.61], [4.39, 8.8, 29.53], [0.0, 5.8, 29.8], [2.2, 6.61, 30.43], [2.24, 15.28, 43.38], [0.04, 15.28, 43.66], [0.04, 15.28, 41.45], [2.23, 15.28, 41.25], [2.23, 15.28, 39.08], [0.03, 15.28, 39.08], [0.14, 15.27, 36.97], [2.32, 15.26, 36.78], [2.26, 15.28, 34.54], [0.05, 15.25, 34.68], [4.4, 15.28, 32.6], [2.21, 15.34, 32.13], [2.24, 2.3, 43.38], [0.04, 2.3, 43.66], [0.04, 2.3, 41.45], [2.23, 2.29, 41.25], [2.23, 2.29, 39.08], [0.03, 2.29, 39.08], [0.12, 2.23, 36.95], [2.31, 2.26, 36.84], [2.18, 2.3, 34.6], [-0.02, 2.36, 34.72], [4.43, 2.26, 32.64], [2.22, 2.22, 32.27], [0.04, 0.13, 43.38], [2.24, 0.13, 43.66], [2.23, 0.13, 41.45], [0.03, 0.13, 41.25], [0.03, 0.13, 39.08], [2.23, 0.13, 39.08], [2.05, 0.09, 36.99], [4.26, 0.09, 36.79], [4.39, 0.15, 34.56], [2.2, 0.13, 34.71], [2.21, 0.12, 32.62], [4.41, 0.12, 32.17], [2.24, 6.62, 43.38], [0.04, 6.62, 43.66], [0.04, 6.62, 41.45], [2.23, 6.62, 41.25], [2.23, 6.62, 39.08], [0.03, 6.62, 39.08], [0.18, 6.66, 36.87], [2.39, 6.61, 36.98], [2.07, 6.59, 34.85], [4.27, 6.74, 34.68], [0.04, 6.55, 32.48], [2.19, 6.57, 32.7], [0.04, 4.46, 43.38], [2.24, 4.46, 43.66], [2.23, 4.46, 41.45], [0.03, 4.46, 41.25], [0.03, 4.46, 39.08], [2.23, 4.46, 39.08], [2.09, 4.42, 36.96], [4.28, 4.44, 36.89], [0.11, 4.61, 34.68], [2.32, 4.45, 34.75], [2.17, 4.29, 32.66], [4.37, 4.41, 32.52], [2.24, 10.95, 43.38], [0.04, 10.95, 43.66], [0.04, 10.95, 41.45], [2.23, 10.95, 41.25], [2.23, 10.95, 39.08], [0.03, 10.95, 39.08], [0.14, 10.99, 36.96], [2.32, 10.96, 36.79], [2.28, 10.9, 34.47], [0.08, 10.93, 34.67], [4.38, 11.13, 32.36], [2.19, 11.05, 32.23], [0.04, 8.79, 43.38], [2.24, 8.79, 43.66], [2.23, 8.79, 41.45], [0.03, 8.79, 41.25], [0.03, 8.79, 39.08], [2.23, 8.79, 39.08], [2.1, 8.81, 36.95], [4.3, 8.82, 36.8], [4.34, 8.84, 34.43], [2.15, 8.74, 34.68], [2.21, 8.91, 32.55], [4.41, 8.85, 32.22], [0.04, 13.12, 43.38], [2.24, 13.12, 43.66], [2.23, 13.12, 41.45], [0.03, 13.12, 41.25], [0.03, 13.12, 39.08], [2.23, 13.12, 39.08], [2.07, 13.11, 36.96], [4.28, 13.13, 36.8], [4.34, 13.03, 34.53], [2.15, 13.09, 34.66], [2.23, 13.22, 32.55], [4.42, 13.22, 32.28]], "largest_force_eV_per_A": 0.074}, "notes_on_the_results": {"warnings": ["Alone, the slab of SrAgP has states deep in its gap, as a face that isn't fully reconstructed does. Its bare levels, the dipole and the work may therefore be far from a real surface's, and so may the line-up where the crystals hardly bond.", "The Fermi level has reached r²SCAN's own valence band, whose carriers hold it back, so the barriers are less sure. The edges are read just behind the relaxed atoms."]}, "run_times": ["structure search with the learned potential PET-MAD and D3 (174 atoms): 188 s on 16 vCPUs (Intel Xeon).", "r²SCAN+rVV10 potentials and edges of a bulk crystal in our DFT code (6 atoms): 4 s on 16 vCPUs (AMD EPYC).", "HSE06 band edges of a bulk crystal in our DFT code (6 atoms): 20 s on 16 vCPUs (Intel Xeon).", "r²SCAN+rVV10 relaxation of a slab in our DFT code, 4 runs (78 to 174 atoms): 158 to 3,642 s each on 16 vCPUs (Intel Xeon).", "r²SCAN+rVV10 single point of a slab in our DFT code (174 atoms): 272 s on 60 vCPUs (Intel Xeon).", "r²SCAN+rVV10 single point of a slab in our DFT code, 2 runs (78 to 96 atoms): 161 to 247 s each on 16 vCPUs (Intel Xeon)."]}